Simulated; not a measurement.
{"formula": "LaPt4P6", "space_group": "C2/c", "property": "Bader charges", "method": {"name": "r²SCAN, with Bader's analysis of the density", "program": "our DFT code", "known_error": "In our tests on over 100 crystals, our DFT code's and VASP's mean charges of an element differed by 0.01 e in the median, and by about 0.3 e at most, in perchlorates, where our DFT code's match a calculation with all the electrons."}, "notes": ["Sites are numbered by element in the order of the structure's list, and are given only where an element's atoms differ by 0.05 e or more.", "A Bader charge is not an oxidation state: in a salt it's usually smaller, and in an alloy it also counts how the atoms share the space.", "Our own script averages the atoms' charges, and gives any maximum of the density on a bond between two like atoms of a non-metal or metalloid to those atoms.", "Electrons between the atoms, as in an electride, count as an atom's unless the density has a maximum there.", "The values leave out spin–orbit coupling."], "values": {"mean_charges_e": {"La": 1.7, "Pt": -0.43, "P": 0.01}, "charges_of_unlike_sites_e": {"Pt1": -0.56, "Pt2": -0.17, "Pt3": -0.51}, "mean_basin_volumes_Å3": {"La": 19.7, "Pt": 19.8, "P": 15.5}}, "structure": {"cell": {"a": 8.277, "b": 8.062, "c": 11.523, "beta": 90.56}, "sites": [["La", "4e", 0, 0.0845, 0.25], ["Pt", "4a", 0, 0, 0], ["Pt", "4b", 0, 0.5, 0], ["Pt", "8f", 0.2206, 0.2159, 0.7502], ["P", "8f", 0.108, 0.4853, 0.6944], ["P", "8f", 0.1369, 0.2469, 0.9493], ["P", "8f", 0.2503, 0.3646, 0.4484]], "relaxed_in": "r²SCAN", "starting_structure": "a guess, made by putting other elements into another crystal's structure, and relaxing or resizing it with learned potentials"}, "ground_state": {"method": "r²SCAN", "program": "our DFT code", "energy_above_hull_meV_per_atom": 44, "magnetic_order": "none"}, "notes_on_the_results": {"notes": ["The remaining notes are on the crystal's structure and ground state.", "The ground state's Fermi level lies about 0.8 eV above a gap of about 0.4 eV, with 2 electrons between them for every 22 atoms."]}, "run_times": {"this_property": ["Our DFT code, r²SCAN single point with Bader charges (22 atoms, 216 k-points): 43 s on 16 vCPUs (AMD EPYC)."]}}